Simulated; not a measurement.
{"property": "how strain changes a point defect's energies", "host": "4H-SiC", "formula": "SiC", "defect": "Cl on a site of C paired with an interstitial H", "symbol": "Cl_C–H_i", "method": "Plane-wave PAW DFT, in a supercell of 400 sites with one k-point at Γ, Gaussian smearing of 0.01 eV and no symmetry, at 0 K and without vibrations, dispersion or spin–orbit coupling. Each charge starts from its own lowest site, structure and spin, which a search of many sites, rebonded shapes and random moves had found in r²SCAN and HSE06, without strain and with an older build. HSE06 relaxed the atoms to 0.005 eV/Å without strain, and to 0.01 at each strain of the series. DD-r²SCAN and r²SCAN each moved the atoms again, without strain. Each method has its own lattice and elastic constants, and its cutoff's middle is 510 eV in HSE06, 570 eV in DD-r²SCAN and 570 eV in r²SCAN. DD-r²SCAN is a dielectric-dependent global hybrid on r²SCAN, whose 15.1% of exact exchange is the inverse of r²SCAN's optical permittivity. G₀W₀ gives only the slope of the host's gap, on r²SCAN's orbitals and lattice and among 6×6×2 k-points. Each relaxed cell was searched for lower electronic states, with an open shell's net spin held. A strained one starts from the unstrained structure and magnetic order, so another form may come lower under strain. Dipoles come from the stress less the perfect supercell's, averaged over the defect's own symmetry. Charged formation energies have Kumagai and Oba's correction, with r²SCAN's static permittivity and its slope in the strain. Their dipoles take the band edge's own slope, in place of the program's estimated offset.", "known_error": "Against measurements, and as a share of their mean size, HSE06 missed the volumes of 12 dopants in Si, Ge, GaAs and diamond by 20% on average, the pressure shifts of 16 levels in Si, Ge, GaAs and InP by 19%, and the traceless dipoles of 6 defects in Si and diamond by 26%, with every clear sign right. Most of those levels' shifts are largely the band's own. No other host was checked, and so no oxide or nitride.", "definitions": "Strain and stress are positive in tension. The conventional cell's a lies along x and its b in the plane of x and y, and tensors are listed as xx, yy, zz, yz, xz and xy. The elastic dipole is minus the formation energy's slope in the strain, with the atoms' chemical potentials fixed. The relaxation volume is that energy's slope in the pressure, where 1 Å³ is 6.24 meV/GPa. It's the crystal's change of volume at a fixed number of sites. An atom's listed neighbours are only its nearest, and may leave out bonds that are over about a tenth longer. A charged defect's values depend on where its electrons go, and have the Fermi level tied to the valence band's top unless they name the conduction band. Where a strain splits either edge, dipoles and slopes take its mean, while the series takes the highest valence state and the lowest conduction one. Under biaxial strain the crystal is a film on the named plane with a free face, and under uniaxial stress a bar along the named direction with free sides, both by linear elasticity. Slopes are for the printed orientation under each equivalent plane or direction. The series takes at each sign the one that lowers the energy most, as if the defect could turn. Each charge is oriented and turned by itself, so the difference of two charges' printed slopes needn't be a level's. The values hold only for the printed form and its copies under the host's symmetry. Any form on an unlike site or along an unlike bond (basal instead of along c, or the reverse) wasn't strained, though it can lie close in energy and have slopes of the other sign.", "notes": ["By the search it can also take the charge -1 and +4, at which it wasn't strained."], "host_crystal": {"space_group": "P6_3mc", "a_b_c_Å": {"HSE06": [3.073, 3.073, 10.056], "DD-r²SCAN": [3.069, 3.069, 10.048], "r²SCAN": [3.078, 3.078, 10.077]}, "volume_per_atom_Å3": {"HSE06": 10.28, "DD-r²SCAN": 10.25, "r²SCAN": 10.33}, "bulk_modulus_GPa": {"HSE06": 232, "DD-r²SCAN": 235, "r²SCAN": 227}, "elastic_constants_in_HSE06_GPa": {"C11": 528, "C12": 115, "C13": 57, "C33": 577, "C44": 171, "C66": 207}, "band_gap_eV": {"HSE06": 3.15, "DD-r²SCAN": 3.51, "r²SCAN": 2.61}, "gap_under_pressure_meV_per_GPa": {"HSE06": 2.3, "DD-r²SCAN": 3.0, "r²SCAN": 2.3, "G₀W₀": 4.4}, "dipole_to_add_per_unit_charge_for_the_conduction_band_in_HSE06_eV": [-2.6, -2.6, 6.8, 0.0, 0.0, 0.0]}, "states": [{"charge": 2, "net_spin_μB": 0, "structure_in_HSE06": {"point_group_within_0.1_Å": "m", "in_words": "One H lies between the sites, with 1 Si at 1.46 Å. One Cl has 3 Si at 2.25 to 2.32 Å and 1 Si at 2.50 Å, and lies on a site of C, which in the perfect crystal has 4 neighbours at a mean 1.88 Å. The host's other largest moves are Si by 0.61 Å, Si by 0.48 Å, Si by 0.35 Å and Si by 0.35 Å.", "nearest_atoms_Å": ["H 0.00 1.85 0.72", "Cl 0.00 -1.85 -0.72", "Si 0.00 0.50 0.16", "Si -1.82 -2.90 0.07", "Si 1.82 -2.90 0.07", "Si 0.00 -1.85 -3.04"]}, "Bader_charges_and_volumes_in_HSE06": "H -0.77 e and 4.2 Å³; Cl -0.91 e and 18.4 Å³; the perfect host's C -2.87 e and 16.3 Å³; the perfect host's Si +2.87 e and 4.3 Å³", "elastic_dipole_eV": {"HSE06": [21.5, 22.8, 12.7, 0.5, 0.0, 0.0], "DD-r²SCAN": [21.6, 22.9, 13.1, 0.5, 0.0, 0.0], "r²SCAN": [21.6, 22.8, 13.0, 0.5, 0.0, 0.0]}, "relaxation_volume_Å3": {"HSE06": 13.1, "DD-r²SCAN": 13.1, "r²SCAN": 13.5}, "relaxation_volume_with_the_Fermi_level_at_the_conduction_band_Å3": {"HSE06": 13.8, "DD-r²SCAN": 14.0, "r²SCAN": 14.2}, "slopes_of_the_formation_energy": {"meV_per_%_of_biaxial_strain": {"(0 0 1)": {"HSE06": -418, "DD-r²SCAN": -421, "r²SCAN": -421}}, "meV_per_%_of_strain_under_uniaxial_stress": {"[1 0 0]": {"HSE06": -157, "DD-r²SCAN": -160, "r²SCAN": -161}, "[1 1 0], [0 1 0]": {"HSE06": -169, "DD-r²SCAN": -172, "r²SCAN": -172}}}}, {"charge": 1, "net_spin_μB": 1, "structure_in_HSE06": {"point_group_within_0.04_Å": "1", "in_words": "One H lies between the sites, with 1 Si at 1.47 Å. One Cl has 2 Si at 2.21 to 2.25 Å and 2 Si at 2.48 to 2.51 Å, and lies on a site of C, which in the perfect crystal has 4 neighbours at a mean 1.88 Å. The host's other largest moves are Si by 0.61 Å, Si by 0.58 Å, Si by 0.40 Å and Si by 0.32 Å. The largest moments, in μB, are 0.28 on Si.", "nearest_atoms_Å": ["Cl 1.60 0.92 -0.71", "H -1.60 -0.92 0.71", "Si -0.42 -0.24 0.14", "Si 3.39 -0.12 0.06", "Si 1.60 0.92 -2.96", "Si 1.59 3.28 0.15"]}, "Bader_charges_and_volumes_in_HSE06": "H -0.77 e and 4.2 Å³; Cl -0.89 e and 18.5 Å³", "elastic_dipole_eV": {"HSE06": [21.6, 22.8, 17.7, 0.6, -0.4, 0.0], "DD-r²SCAN": [21.7, 22.8, 18.5, 0.6, -0.5, 0.1], "r²SCAN": [21.5, 22.6, 18.1, 0.6, -0.4, -0.1]}, "relaxation_volume_Å3": {"HSE06": 14.3, "DD-r²SCAN": 14.3, "r²SCAN": 14.6}, "relaxation_volume_with_the_Fermi_level_at_the_conduction_band_Å3": {"HSE06": 14.6, "DD-r²SCAN": 14.8, "r²SCAN": 15.0}, "slopes_of_the_formation_energy": {"meV_per_%_of_biaxial_strain": {"(0 0 1)": {"HSE06": -409, "DD-r²SCAN": -411, "r²SCAN": -409}}, "meV_per_%_of_strain_under_uniaxial_stress": {"[1 0 0]": {"HSE06": -155, "DD-r²SCAN": -157, "r²SCAN": -157}, "[1 1 0], [0 1 0]": {"HSE06": -165, "DD-r²SCAN": -167, "r²SCAN": -167}}}}, {"charge": 0, "net_spin_μB": 0, "structure_in_HSE06": {"point_group_within_0.1_Å": "m", "in_words": "One H lies between the sites, with 1 Si at 1.48 Å. One Cl has 2 Si at 2.21 Å, 1 Si at 2.45 Å and 1 Si at 2.60 Å, and lies on a site of C, which in the perfect crystal has 4 neighbours at a mean 1.88 Å. The host's other largest moves are Si by 0.73 Å, Si by 0.55 Å, Si by 0.34 Å and Si by 0.34 Å.", "nearest_atoms_Å": ["H 0.00 0.00 -1.96", "Cl 0.00 0.00 1.97", "Si 0.00 0.00 -0.49", "Si 1.80 1.05 2.69", "Si -1.80 1.05 2.69", "Si 0.00 -2.46 2.83"]}, "Bader_charges_and_volumes_in_HSE06": "H -0.81 e and 4.2 Å³; Cl -0.89 e and 18.6 Å³", "elastic_dipole_eV": {"HSE06": [20.0, 25.0, 20.2, -0.8, 0.0, 0.0], "DD-r²SCAN": [20.0, 25.2, 20.7, -0.9, 0.0, 0.0], "r²SCAN": [19.9, 24.8, 19.9, -0.7, 0.0, 0.0]}, "relaxation_volume_Å3": {"HSE06": 15.0, "DD-r²SCAN": 15.0, "r²SCAN": 15.2}, "slopes_of_the_formation_energy": {"meV_per_%_of_biaxial_strain": {"(0 0 1)": {"HSE06": -409, "DD-r²SCAN": -414, "r²SCAN": -411}}, "meV_per_%_of_strain_under_uniaxial_stress": {"[1 0 0]": {"HSE06": -132, "DD-r²SCAN": -133, "r²SCAN": -135}, "[1 1 0], [0 1 0]": {"HSE06": -177, "DD-r²SCAN": -181, "r²SCAN": -179}}}}], "levels": [{"transition": "(+2/+1)", "above_the_valence_band_eV": {"HSE06": 2.24, "DD-r²SCAN": 2.34, "r²SCAN": 1.76}, "growth_of_its_distance_from_the_valence_band_meV_per_GPa": {"HSE06": 7, "DD-r²SCAN": 8, "r²SCAN": 7}, "growth_of_its_distance_from_the_conduction_band_meV_per_GPa": {"HSE06": -5, "DD-r²SCAN": -5, "r²SCAN": -5}}, {"transition": "(+1/0)", "notes": ["These charges' lowest forms are different centres, on unlike sites. So this level and its shifts hold only if the defect can move from one to the other."], "above_the_valence_band_eV": {"HSE06": 2.56, "DD-r²SCAN": 2.73, "r²SCAN": 2.09}, "growth_of_its_distance_from_the_valence_band_meV_per_GPa": {"HSE06": 4, "DD-r²SCAN": 4, "r²SCAN": 3}, "growth_of_its_distance_from_the_conduction_band_meV_per_GPa": {"HSE06": -2, "DD-r²SCAN": -1, "r²SCAN": -1}}], "agreement_of_the_methods": "Each of the defect's volumes and slopes has 3 methods. Of the 17 that aren't close to zero, they agree on every sign, and their range is a median 2% of the largest size. They agree on the order of the charges' volumes.", "series_in_HSE06": {"hydrostatic_pressure": {"volume_change_%": [-1.5, 0.0, 1.5], "pressure_GPa": [3.6, 0.0, -3.38], "band_gap_eV": [3.153, 3.146, 3.138], "charge_+2": {"change_in_formation_energy_meV": [288, 0, -282], "the_same_at_the_conduction_band_meV": [302, 0, -298], "mean_distance_from_H_to_its_1_nearest_Si_Å": [1.463, 1.464, 1.466], "mean_distance_from_Cl_to_its_4_nearest_Si_Å": [2.317, 2.331, 2.345]}, "charge_+1": {"change_in_formation_energy_meV": [313, 0, -308], "the_same_at_the_conduction_band_meV": [320, 0, -316], "mean_distance_from_H_to_its_1_nearest_Si_Å": [1.47, 1.471, 1.473], "mean_distance_from_Cl_to_its_2_nearest_Si_Å": [2.219, 2.227, 2.236]}, "charge_0": {"change_in_formation_energy_meV": [328, 0, -324], "mean_distance_from_H_to_its_1_nearest_Si_Å": [1.477, 1.479, 1.48], "mean_distance_from_Cl_to_its_3_nearest_Si_Å": [2.278, 2.291, 2.304]}, "(+2/+1)_above_the_valence_band_eV": [2.268, 2.243, 2.216], "(+1/0)_between_different_centres_above_the_valence_band_eV": [2.577, 2.562, 2.547]}, "biaxial_strain_on_(0 0 1)": {"strain_%": [-2.0, -1.0, 0.0, 1.0, 2.0], "stress_GPa": [-13.7, -6.58, 0.0, 6.06, 11.62], "volume_change_per_unit_strain": 1.8, "band_gap_eV": [2.986, 3.073, 3.146, 3.145, 3.042], "rise_of_the_valence_top_beyond_its_mean_slope_meV": [13, 3, 0, 64, 161], "charge_+2": {"change_in_formation_energy_meV": [857, 423, 0, -294, -523], "the_same_at_the_conduction_band_meV": [537, 277, 0, -296, -731], "mean_distance_from_H_to_its_1_nearest_Si_Å": [1.463, 1.463, 1.464, 1.466, 1.467], "mean_distance_from_Cl_to_its_4_nearest_Si_Å": [2.295, 2.313, 2.331, 2.349, 2.368]}, "charge_+1": {"change_in_formation_energy_meV": [807, 407, 0, -352, -680], "the_same_at_the_conduction_band_meV": [647, 334, 0, -353, -784], "mean_distance_from_H_to_its_1_nearest_Si_Å": [1.47, 1.471, 1.471, 1.472, 1.473], "mean_distance_from_Cl_to_its_2_nearest_Si_Å": [2.215, 2.222, 2.227, 2.233, 2.238]}, "charge_0": {"change_in_formation_energy_meV": [787, 402, 0, -416, -845], "mean_distance_from_H_to_its_1_nearest_Si_Å": [1.478, 1.478, 1.479, 1.48, 1.481], "mean_distance_from_Cl_to_its_3_nearest_Si_Å": [2.266, 2.279, 2.291, 2.303, 2.316]}, "(+2/+1)_above_the_valence_band_eV": [2.193, 2.226, 2.243, 2.184, 2.085], "(+1/0)_between_different_centres_above_the_valence_band_eV": [2.542, 2.557, 2.562, 2.498, 2.397]}, "uniaxial_stress_along_[1 0 0]_unless_another_is_named": {"strain_%": [-1.0, 0.0, 1.0], "stress_GPa": [-5.12, 0.0, 4.87], "volume_change_per_unit_strain": 0.71, "band_gap_eV": [3.04, 3.146, 3.069], "rise_of_the_valence_top_beyond_its_mean_slope_meV": [55, 0, 50], "charge_+2": {"direction": ["[1 0 0]", null, "[1 1 0]"], "change_in_formation_energy_meV": [265, 0, -73], "the_same_at_the_conduction_band_meV": [53, 0, -227], "mean_distance_from_H_to_its_1_nearest_Si_Å": [1.465, 1.464, 1.465], "mean_distance_from_Cl_to_its_4_nearest_Si_Å": [2.325, 2.331, 2.339]}, "charge_+1": {"direction": ["[1 0 0]", null, "[0 1 0]"], "change_in_formation_energy_meV": [205, 0, -122], "the_same_at_the_conduction_band_meV": [99, 0, -199], "mean_distance_from_H_to_its_1_nearest_Si_Å": [1.471, 1.471, 1.471], "mean_distance_from_Cl_to_its_2_nearest_Si_Å": [2.224, 2.227, 2.231]}, "charge_0": {"direction": ["[1 0 0]", null, "[1 1 0]"], "change_in_formation_energy_meV": [126, 0, -185], "mean_distance_from_H_to_its_1_nearest_Si_Å": [1.478, 1.479, 1.479], "mean_distance_from_Cl_to_its_3_nearest_Si_Å": [2.284, 2.291, 2.295]}, "(+2/+1)_above_the_valence_band_eV": [2.183, 2.243, 2.193], "(+1/0)_between_different_centres_above_the_valence_band_eV": [2.483, 2.562, 2.5]}}, "run_times": ["HSE06 relaxation and search for lower states of the perfect supercell, in the DFT code (400 atoms): 40 s on one H200.", "HSE06 relaxation and search for lower states, in the DFT code, 3 runs (401 atoms): 50 to 58 s each on one H100.", "HSE06 relaxations and searches for lower states under strain of the perfect supercell, in the DFT code, 3 runs (400 atoms): 72 to 78 s each on one H200.", "HSE06 relaxations and searches for lower states under strain of the perfect supercell, in the DFT code, 2 runs (400 atoms): 73 to 140 s each on one H100.", "HSE06 relaxations and searches for lower states under strain, in the DFT code, 3 runs (401 atoms): 297 to 319 s each on one H100.", "DD-r²SCAN relaxation and search for lower states of the perfect supercell, in the DFT code (400 atoms): 55 s on one H200.", "DD-r²SCAN relaxation and search for lower states, in the DFT code, 3 runs (401 atoms): 56 to 67 s each on one H100.", "r²SCAN relaxation and search for lower states of the perfect supercell, in the DFT code (400 atoms): 135 s on 16 vCPUs (AMD EPYC).", "r²SCAN relaxation and search for lower states, in the DFT code, 3 runs (401 atoms): 398 to 497 s each on 16 vCPUs (Intel Xeon)."]}